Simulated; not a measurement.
{"series": "The ideal strength of fcc crystals in biaxial tension in (1 1 1)", "what_changes": "the crystal", "about": "These values are gathered from the members' own records, and the series may have further members that aren't given here. A pair of members is compared in the methods that have both. The methods disagree on it if two put it in opposite orders, each by more than any stated margin, and it's otherwise too close to tell if one is within that margin. Signs are counted likewise. A percentage is null where the mean size is within the margin. Agreement between methods doesn't show that they're right.", "quantities": [{"quantity": "the peak stress, in GPa", "methods_and_checks": ["The ideal strength is the first peak of the true stress against the engineering strain, along a path that keeps the cell's periodicity and the symmetry that the load leaves. It is an upper bound for a crystal with no defects, and real ones usually fail far below it. Each functional followed its own path in VASP 6.6.1 (a patched build). Values of this sort haven't been checked against measurements."], "members": [{"member": "fcc Al", "r2SCAN": 8.43, "PBEsol": 6.87, "RPBE": 5.91}, {"member": "fcc Cu", "note": "In r²SCAN the path becomes unstable at about 11.1% strain and 15.6 GPa, which is 98% of its highest stress, by a long elastic wave that runs along about (-0.7, -0.4, 0.5) in x, y and z and moves the atoms along (-0.5, 0.9, 0). Beyond that the crystal would leave this path. It may fail there, or turn into a less symmetric form that carries more, which wasn't followed.", "r2SCAN": 15.9, "PBEsol": 16.6, "RPBE": 12.6}, {"member": "fcc Ru", "note": "In r²SCAN the path becomes unstable at about 2.1% strain and 14.1 GPa, which is 32% of its highest stress, by a soft phonon at q = (1, 0, 0). Beyond that the crystal would leave this path. It may fail there, or turn into a less symmetric form that carries more, which wasn't followed. At the highest stress, r²SCAN has a state with moments of up to 1.31 μB that is 54.1 meV an atom lower. On the same structure its stress is about 23.0 GPa, against 44.3 without spin.", "r2SCAN": 44.3, "PBEsol": 45.9, "RPBE": 39.1}, {"member": "fcc Rh", "note": "In r²SCAN the path becomes unstable at about 8.4% strain and 29.6 GPa, which is 88% of its highest stress, by a soft phonon at q = (1, 0, 0). Beyond that the crystal would leave this path. It may fail there, or turn into a less symmetric form that carries more, which wasn't followed. At the highest stress, r²SCAN has a state with moments of up to 1.1 μB that is 57.2 meV an atom lower. On the same structure its stress is about 25.4 GPa, against 33.5 without spin.", "r2SCAN": 33.5, "PBEsol": 36.3, "RPBE": 29.1}, {"member": "fcc Ir", "note": "In r²SCAN the path becomes unstable at about 7.2% strain and 37.6 GPa, which is 83% of its highest stress, by a soft phonon at q = (1, 0, 0). Beyond that the crystal would leave this path. It may fail there, or turn into a less symmetric form that carries more, which wasn't followed.", "r2SCAN": 45.2, "PBEsol": 46.6, "RPBE": 39.7}], "agreement": {"margin": 0.2, "all methods": {"on_each_member's_sign": {"agree": 5, "disagree": 0}, "on_each_pair's_order": {"agree": 10, "disagree": 0}}, "PBEsol against r2SCAN": {"on_each_member's_sign": {"agree": 5, "disagree": 0}, "on_each_pair's_order": {"agree": 10, "disagree": 0}, "mean_difference": 0.988, "mean_absolute_difference_as_percent_of_the_mean_size": 5.5, "mean_absolute_difference_in_changes_between_members_as_percent_of_their_mean_size": 9.4}, "RPBE against r2SCAN": {"on_each_member's_sign": {"agree": 5, "disagree": 0}, "on_each_pair's_order": {"agree": 10, "disagree": 0}, "mean_difference": -4.18, "mean_absolute_difference_as_percent_of_the_mean_size": 14.2, "mean_absolute_difference_in_changes_between_members_as_percent_of_their_mean_size": 7.7}}}, {"quantity": "the strain at the peak, in per cent", "methods_and_checks": ["The ideal strength is the first peak of the true stress against the engineering strain, along a path that keeps the cell's periodicity and the symmetry that the load leaves. It is an upper bound for a crystal with no defects, and real ones usually fail far below it. Each functional followed its own path in VASP 6.6.1 (a patched build). Values of this sort haven't been checked against measurements."], "members": [{"member": "fcc Al", "r2SCAN": 12.0, "PBEsol": 12.0, "RPBE": 12.0}, {"member": "fcc Cu", "note": "In r²SCAN the path becomes unstable at about 11.1% strain and 15.6 GPa, which is 98% of its highest stress, by a long elastic wave that runs along about (-0.7, -0.4, 0.5) in x, y and z and moves the atoms along (-0.5, 0.9, 0). Beyond that the crystal would leave this path. It may fail there, or turn into a less symmetric form that carries more, which wasn't followed.", "r2SCAN": 14.0, "PBEsol": 14.0, "RPBE": 14.0}, {"member": "fcc Ru", "note": "In r²SCAN the path becomes unstable at about 2.1% strain and 14.1 GPa, which is 32% of its highest stress, by a soft phonon at q = (1, 0, 0). Beyond that the crystal would leave this path. It may fail there, or turn into a less symmetric form that carries more, which wasn't followed. At the highest stress, r²SCAN has a state with moments of up to 1.31 μB that is 54.1 meV an atom lower. On the same structure its stress is about 23.0 GPa, against 44.3 without spin.", "r2SCAN": 14.0, "PBEsol": 14.0, "RPBE": 14.0}, {"member": "fcc Rh", "note": "In r²SCAN the path becomes unstable at about 8.4% strain and 29.6 GPa, which is 88% of its highest stress, by a soft phonon at q = (1, 0, 0). Beyond that the crystal would leave this path. It may fail there, or turn into a less symmetric form that carries more, which wasn't followed. At the highest stress, r²SCAN has a state with moments of up to 1.1 μB that is 57.2 meV an atom lower. On the same structure its stress is about 25.4 GPa, against 33.5 without spin.", "r2SCAN": 14.0, "PBEsol": 14.0, "RPBE": 14.0}, {"member": "fcc Ir", "note": "In r²SCAN the path becomes unstable at about 7.2% strain and 37.6 GPa, which is 83% of its highest stress, by a soft phonon at q = (1, 0, 0). Beyond that the crystal would leave this path. It may fail there, or turn into a less symmetric form that carries more, which wasn't followed.", "r2SCAN": 13.0, "PBEsol": 13.0, "RPBE": 13.0}], "agreement": {"margin": 2.0, "all methods": {"on_each_member's_sign": {"agree": 5, "disagree": 0}, "on_each_pair's_order": {"agree": 0, "disagree": 0, "too_close_to_tell": 10}}, "PBEsol against r2SCAN": {"on_each_member's_sign": {"agree": 5, "disagree": 0}, "on_each_pair's_order": {"agree": 0, "disagree": 0, "too_close_to_tell": 10}, "mean_difference": 0.0, "mean_absolute_difference_as_percent_of_the_mean_size": 0.0, "mean_absolute_difference_in_changes_between_members_as_percent_of_their_mean_size": null}, "RPBE against r2SCAN": {"on_each_member's_sign": {"agree": 5, "disagree": 0}, "on_each_pair's_order": {"agree": 0, "disagree": 0, "too_close_to_tell": 10}, "mean_difference": 0.0, "mean_absolute_difference_as_percent_of_the_mean_size": 0.0, "mean_absolute_difference_in_changes_between_members_as_percent_of_their_mean_size": null}}}]}